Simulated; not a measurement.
{"material": "P6₃/mmc BN(0001) on R3m GeTe(11-20)", "family": "junctions of semiconductors and insulators", "design": {"substrate": "GeTe", "film": "BN", "fit": 1}, "method": "One abrupt interface between two stoichiometric slabs in vacuum, at 0 K, with the film strained to the substrate. Indices are on the axes of each space group's standard setting. Each crystal was relaxed beforehand in r²SCAN+rVV10 in VASP. The learned potential PET-MAD ranked its faces and endings, and with D3 chose the arrangement, and but for magnetic metals and some other magnets set the film's thinning and inner displacements and each slab's far face, which DFT holds as they are. r²SCAN+rVV10 in our DFT code (PAW, 480 eV, dipole correction) relaxed up to 6 Å on each side of the interface, and the same atoms of each slab alone, for up to three pairs of endings. The values are those of the pair with the highest work of separation less the cost of its two cuts, which is the potential's less what the bare slabs gain in DFT. Band edges are those of the unstrained bulk crystals in HSE06, plus any spin–orbit shift, lined up by the atoms' potentials in each slab's middle, and followed to the interface along any field there. The spin–orbit shifts of GeTe are HSE06's own, on that build. They're how far the whole zone's edges move, against the mean potential, when the coupling is turned on.", "check_against_measurements": {"summary": "The valence offsets were compared with published measurements on 103 pairs, whatever face was measured, and the conduction offsets on 40, many of them derived from measured gaps. They were 0.91 and 0.93 eV off (root mean square). Half of the valence offsets were within 0.38 eV, but 19 missed by over 1 eV, and the worst by 3.9 eV. Sorted afterwards, those with a face that is said to be made neutral by a partly filled plane, or with a warning of a field, did no better than predicting no change, and those with a gap of over 6 eV were about 1.2 eV off. The work and the dipole are unchecked. About a fifth of the library was added after this comparison: most of its magnets, ordered alloys and semimetals, every crystal of over 24 atoms, and those with Pr, Nd or a noble gas.", "properties": {"valence offset": {"bar": "missed, with a mean error in a change of 0.92 eV, against a bar of 0.35 and 1.76 for predicting no change", "least_change_taken_as_resolved": "0.95 eV"}, "conduction offset": {"bar": "missed, with a mean error in a change of 0.70 eV, against a bar of 0.35 and 1.42 for predicting no change", "least_change_taken_as_resolved": "0.95 eV"}}}, "known_limit": "Our DFT code often warns that a k-mesh, which is shifted off Γ, lacks the crystal's symmetry. For 107 bulk crystals with that warning, the HSE06 gaps were within 0.1 eV of VASP's. Its effect on the slabs is untested.", "warnings": ["Nothing tests how far the two crystals would react in time, or whether this interface could be grown. Other faces, endings or oxygen contents can give very different values."], "caution": "Some of these results are doubtful; see the notes after them.", "substrate": {"formula": "GeTe", "space_group": "R3m", "lattice_lengths_A": [4.177, 4.177, 10.751], "face": "(11-20)", "cells_in_the_ending": 1, "outer_planes_before_relaxing": "GeTe, GeTe at 2.1 Å", "on_the_relaxed_bare_face": "each element's outermost atom lies at a depth of 0.0 Å for Te and 0.2 Å for Ge", "hse06_gap_eV": 0.6, "r2scan_rvv10_gap_without_spin_orbit_coupling_eV": 0.55, "spin_orbit_coupling_included": true, "bare_ionisation_energy_eV": 4.68, "bare_electron_affinity_eV": 4.08}, "film": {"formula": "BN", "space_group": "P6_3/mmc", "lattice_lengths_A": [2.502, 2.502, 6.471], "face": "(0001)", "cells_in_the_ending": 1, "outer_planes_before_relaxing": "BN, BN at 3.2 Å", "on_the_relaxed_bare_face": "each element's outermost atom lies at a depth of 0.0 Å for N and 0.0 Å for B", "note": "The lattice lengths are the unstrained crystal's, and the bare levels the strained film's.", "hse06_gap_eV": 5.5, "r2scan_rvv10_gap_without_spin_orbit_coupling_eV": 4.72, "spin_orbit_coupling_included": false, "bare_ionisation_energy_eV": 6.78, "bare_electron_affinity_eV": 1.28}, "fit": "14 cells of BN(0001) on 3 of GeTe(11-20), with [1-100] along [1-10-1], in 77.8 Å² and 234 atoms; the film is strained by +4.1% and −1.6% in the plane and +0.8% along its normal", "values": {"valence_offset_eV": -2.35, "conduction_offset_eV": 2.55, "work_of_separation_J_per_m2": 0.29, "shortest_distance_across_A": 3.57, "interface_dipole_eV": -0.25, "alignment": "straddling (type I), with the lower conduction edge in GeTe and the higher valence edge in GeTe"}, "standard_errors": {}, "definitions": {"valence_offset_eV": "The film's valence edge less the substrate's.", "conduction_offset_eV": "The film's conduction edge less the substrate's.", "work_of_separation_J_per_m2": "The energy to part the interface into two relaxed slabs, with the film still strained.", "shortest_distance_across_A": "The shortest distance between an atom of the substrate and one of the film.", "interface_dipole_eV": "How far joining raises the film's levels against the substrate's, from where a common vacuum level puts them."}, "search": ["the learned potential PET-MAD, with D3's dispersion, relaxed 32 placings, and has a work of separation of 0.29 J/m² for this one", "GeTe ends, before relaxing and in one cell of its face, in GeTe, GeTe at 2.1 Å", "BN ends, before relaxing and in one cell of its face, in BN, BN at 3.2 Å"], "other_endings": [], "bonding": "shortest distance across 3.57 Å (B–Te, the film's atom first); contacts within 1.17 times their covalent radii and 0.7 Å of both atoms' shortest: none", "structure": {"cell_A": [[4.32, 0.0, 0.0], [0.843, 18.006, 0.0], [0.0, 0.0, 56.0]], "symbols": "Ge Te Ge Te Ge Te Ge Te Ge Te Ge Te Ge Te Ge Te Ge Te Ge Te Ge Te Ge Te Ge Te Ge Te Ge Te Ge Te Ge Te Ge Te Ge Te Ge Te Ge Te Ge Te Ge Te Ge Te Ge Te Ge Te Ge Te Ge Te Ge Te Ge Te Ge Te Ge Te Ge Te B N B N B N B N B N B N B N B N B N B N B N B N B N B N B N B N B N B N B N B N B N B N B N B N B N B N B N B N B N B N B N B N B N B N B N B N B N B N B N B N B N B N B N B N B N B N B N B N B N B N B N B N B N B N B N B N B N B N B N B N B N B N B N B N B N B N B N B N B N B N B N B N B N B N B N B N B N B N B N B N B N B N B N B N", "substrate_atoms": 66, "positions_from_the_learned_potential_A": [[4.3, 6.07, 7.69], [4.1, 2.76, 7.42], [2.08, 2.94, 9.3], [2.08, 5.78, 9.49], [4.51, 6.08, 11.76], [4.14, 2.79, 11.68], [2.28, 2.99, 13.75], [2.13, 5.79, 13.75], [4.58, 5.99, 15.83], [4.15, 2.79, 15.83], [2.28, 2.99, 17.92], [2.13, 5.79, 17.92], [4.58, 5.99, 20.01], [4.15, 2.79, 20.01], [2.28, 2.99, 22.1], [2.13, 5.79, 22.1], [4.51, 6.08, 24.09], [4.13, 2.79, 24.17], [2.07, 2.91, 26.52], [2.08, 5.77, 26.4], [4.31, 6.07, 28.21], [4.09, 2.73, 28.4], [4.58, 12.07, 7.69], [4.39, 8.76, 7.42], [2.36, 8.94, 9.3], [2.36, 11.78, 9.49], [4.79, 12.08, 11.76], [4.42, 8.8, 11.68], [2.56, 8.99, 13.75], [2.41, 11.8, 13.75], [4.86, 11.99, 15.83], [4.43, 8.8, 15.83], [2.56, 8.99, 17.92], [2.41, 11.8, 17.92], [4.86, 11.99, 20.01], [4.43, 8.8, 20.01], [2.56, 8.99, 22.1], [2.41, 11.8, 22.1], [4.79, 12.08, 24.09], [4.42, 8.8, 24.17], [2.35, 8.92, 26.51], [2.36, 11.77, 26.39], [4.59, 12.07, 28.19], [4.38, 8.76, 28.38], [4.02, 0.07, 7.69], [4.67, 14.76, 7.42], [2.64, 14.94, 9.3], [2.65, 17.79, 9.49], [4.23, 0.08, 11.76], [4.7, 14.8, 11.68], [2.84, 14.99, 13.75], [2.7, 17.8, 13.75], [5.14, 17.99, 15.83], [4.71, 14.8, 15.83], [2.84, 14.99, 17.92], [2.7, 17.8, 17.92], [5.14, 17.99, 20.01], [4.71, 14.8, 20.01], [2.84, 14.99, 22.1], [2.7, 17.8, 22.1], [4.23, 0.08, 24.08], [4.7, 14.8, 24.17], [2.63, 14.91, 26.51], [2.64, 17.76, 26.38], [4.02, 0.05, 28.19], [4.67, 14.76, 28.39], [1.23, 9.8, 48.58], [0.58, 11.1, 48.58], [0.54, 11.05, 45.22], [1.19, 9.76, 45.22], [1.2, 9.79, 41.84], [0.55, 11.08, 41.84], [0.55, 11.08, 38.58], [1.2, 9.78, 38.58], [1.23, 9.79, 35.2], [0.58, 11.09, 35.2], [0.57, 11.03, 31.8], [1.22, 9.73, 31.83], [1.35, 12.37, 48.58], [0.7, 13.67, 48.58], [0.66, 13.62, 45.22], [1.31, 12.33, 45.22], [1.32, 12.36, 41.84], [0.67, 13.66, 41.84], [0.67, 13.65, 38.58], [1.32, 12.35, 38.58], [1.35, 12.36, 35.19], [0.7, 13.66, 35.2], [0.69, 13.61, 31.8], [1.34, 12.31, 31.79], [3.45, 11.09, 48.58], [2.8, 12.38, 48.58], [2.76, 12.34, 45.22], [3.41, 11.04, 45.22], [3.42, 11.07, 41.84], [2.77, 12.37, 41.84], [2.77, 12.36, 38.58], [3.42, 11.07, 38.58], [3.45, 11.08, 35.2], [2.8, 12.37, 35.2], [2.79, 12.31, 31.8], [3.44, 11.02, 31.8], [1.47, 14.94, 48.58], [0.82, 16.24, 48.58], [0.78, 16.2, 45.22], [1.44, 14.9, 45.22], [1.44, 14.93, 41.84], [0.79, 16.23, 41.84], [0.79, 16.22, 38.58], [1.44, 14.92, 38.58], [1.47, 14.94, 35.2], [0.82, 16.23, 35.2], [0.82, 16.18, 31.8], [1.47, 14.88, 31.81], [3.57, 13.66, 48.58], [2.92, 14.95, 48.58], [2.88, 14.91, 45.22], [3.53, 13.62, 45.22], [3.54, 13.65, 41.84], [2.89, 14.94, 41.84], [2.89, 14.93, 38.58], [3.54, 13.64, 38.58], [3.57, 13.65, 35.2], [2.92, 14.95, 35.19], [2.92, 14.89, 31.8], [3.57, 13.59, 31.8], [1.59, 17.52, 48.58], [0.1, 0.81, 48.58], [0.06, 0.76, 45.22], [1.56, 17.47, 45.22], [1.56, 17.51, 41.84], [0.07, 0.8, 41.84], [0.07, 0.79, 38.58], [1.56, 17.5, 38.58], [1.59, 17.51, 35.2], [0.1, 0.8, 35.2], [0.1, 0.74, 31.81], [1.59, 17.45, 31.8], [3.69, 16.23, 48.58], [3.04, 17.53, 48.58], [3.0, 17.48, 45.22], [3.66, 16.19, 45.22], [3.66, 16.22, 41.84], [3.01, 17.52, 41.84], [3.01, 17.51, 38.58], [3.66, 16.21, 38.58], [3.69, 16.22, 35.2], [3.04, 17.52, 35.2], [3.04, 17.46, 31.8], [3.69, 16.17, 31.8], [0.87, 2.08, 48.58], [0.22, 3.38, 48.58], [0.18, 3.34, 45.22], [0.83, 2.04, 45.22], [0.84, 2.07, 41.84], [0.19, 3.37, 41.84], [0.19, 3.36, 38.58], [0.84, 2.06, 38.58], [0.87, 2.07, 35.2], [0.22, 3.37, 35.21], [0.22, 3.31, 31.84], [0.87, 2.02, 31.83], [2.97, 0.8, 48.58], [2.32, 2.09, 48.58], [2.28, 2.05, 45.22], [2.93, 0.75, 45.22], [2.94, 0.79, 41.84], [2.29, 2.08, 41.84], [2.29, 2.07, 38.58], [2.94, 0.78, 38.58], [2.97, 0.79, 35.2], [2.32, 2.08, 35.2], [2.32, 2.03, 31.82], [2.97, 0.73, 31.8], [0.99, 4.65, 48.58], [0.34, 5.95, 48.58], [0.3, 5.91, 45.22], [0.95, 4.61, 45.22], [0.96, 4.64, 41.84], [0.31, 5.94, 41.84], [0.31, 5.93, 38.58], [0.96, 4.64, 38.58], [0.99, 4.64, 35.21], [0.34, 5.94, 35.2], [0.33, 5.88, 31.83], [0.99, 4.59, 31.83], [3.09, 3.37, 48.58], [2.44, 4.66, 48.58], [2.4, 4.62, 45.22], [3.05, 3.33, 45.22], [3.06, 3.36, 41.84], [2.41, 4.65, 41.84], [2.41, 4.65, 38.58], [3.06, 3.35, 38.58], [3.09, 3.36, 35.21], [2.44, 4.66, 35.21], [2.43, 4.6, 31.83], [3.09, 3.3, 31.85], [1.11, 7.23, 48.58], [0.46, 8.52, 48.58], [0.42, 8.48, 45.22], [1.07, 7.18, 45.22], [1.08, 7.22, 41.84], [0.43, 8.51, 41.84], [0.43, 8.5, 38.58], [1.08, 7.21, 38.58], [1.12, 7.22, 35.21], [0.46, 8.51, 35.2], [0.45, 8.46, 31.82], [1.1, 7.16, 31.83], [3.21, 5.94, 48.58], [2.56, 7.24, 48.58], [2.52, 7.19, 45.22], [3.17, 5.9, 45.22], [3.18, 5.93, 41.84], [2.53, 7.23, 41.84], [2.53, 7.22, 38.58], [3.18, 5.92, 38.58], [3.21, 5.93, 35.21], [2.56, 7.23, 35.21], [2.55, 7.17, 31.83], [3.21, 5.88, 31.83], [3.33, 8.51, 48.58], [2.68, 9.81, 48.58], [2.64, 9.77, 45.22], [3.29, 8.47, 45.22], [3.3, 8.5, 41.84], [2.65, 9.8, 41.84], [2.65, 9.79, 38.58], [3.3, 8.49, 38.58], [3.33, 8.5, 35.2], [2.68, 9.8, 35.2], [2.67, 9.74, 31.82], [3.32, 8.45, 31.85]], "relaxed_positions_A": [[4.3, 6.07, 7.69], [4.1, 2.76, 7.42], [2.08, 2.94, 9.3], [2.08, 5.78, 9.49], [4.51, 6.08, 11.76], [4.14, 2.79, 11.68], [2.28, 2.99, 13.75], [2.13, 5.79, 13.75], [4.58, 5.99, 15.83], [4.15, 2.79, 15.83], [2.28, 2.99, 17.92], [2.13, 5.79, 17.92], [4.58, 5.99, 20.01], [4.15, 2.79, 20.01], [2.28, 2.99, 22.1], [2.13, 5.79, 22.1], [4.5, 6.07, 24.09], [4.11, 2.78, 24.19], [2.07, 2.94, 26.46], [2.07, 5.8, 26.35], [4.29, 6.12, 28.17], [4.07, 2.76, 28.34], [4.58, 12.07, 7.69], [4.39, 8.76, 7.42], [2.36, 8.94, 9.3], [2.36, 11.78, 9.49], [4.79, 12.08, 11.76], [4.42, 8.8, 11.68], [2.56, 8.99, 13.75], [2.41, 11.8, 13.75], [4.86, 11.99, 15.83], [4.43, 8.8, 15.83], [2.56, 8.99, 17.92], [2.41, 11.8, 17.92], [4.86, 11.99, 20.01], [4.43, 8.8, 20.01], [2.56, 8.99, 22.1], [2.41, 11.8, 22.1], [4.77, 12.08, 24.09], [4.39, 8.78, 24.19], [2.34, 8.95, 26.46], [2.33, 11.81, 26.36], [4.56, 12.12, 28.19], [4.35, 8.77, 28.34], [4.02, 0.07, 7.69], [4.67, 14.76, 7.42], [2.64, 14.94, 9.3], [2.65, 17.79, 9.49], [4.23, 0.08, 11.76], [4.7, 14.8, 11.68], [2.84, 14.99, 13.75], [2.7, 17.8, 13.75], [5.14, 17.99, 15.83], [4.71, 14.8, 15.83], [2.84, 14.99, 17.92], [2.7, 17.8, 17.92], [5.14, 17.99, 20.01], [4.71, 14.8, 20.01], [2.84, 14.99, 22.1], [2.7, 17.8, 22.1], [4.22, 0.07, 24.09], [4.67, 14.78, 24.2], [2.63, 14.95, 26.47], [2.63, 17.8, 26.35], [4.0, 0.11, 28.17], [4.63, 14.78, 28.35], [1.21, 9.74, 48.4], [0.56, 11.04, 48.4], [0.52, 11.0, 45.04], [1.17, 9.7, 45.04], [1.18, 9.73, 41.66], [0.53, 11.03, 41.66], [0.53, 11.02, 38.39], [1.18, 9.72, 38.39], [1.23, 9.79, 35.14], [0.58, 11.08, 35.14], [0.56, 11.03, 31.85], [1.21, 9.73, 31.86], [1.33, 12.32, 48.4], [0.68, 13.61, 48.4], [0.64, 13.57, 45.04], [1.29, 12.27, 45.04], [1.3, 12.31, 41.66], [0.65, 13.6, 41.66], [0.65, 13.59, 38.39], [1.3, 12.3, 38.39], [1.35, 12.36, 35.14], [0.7, 13.66, 35.13], [0.68, 13.6, 31.85], [1.33, 12.31, 31.83], [3.43, 11.03, 48.4], [2.77, 12.33, 48.4], [2.74, 12.28, 45.04], [3.39, 10.99, 45.04], [3.4, 11.02, 41.66], [2.75, 12.32, 41.66], [2.75, 12.31, 38.39], [3.4, 11.01, 38.39], [3.45, 11.07, 35.14], [2.8, 12.37, 35.13], [2.78, 12.32, 31.84], [3.43, 11.02, 31.84], [1.45, 14.89, 48.4], [0.8, 16.18, 48.4], [0.76, 16.14, 45.04], [1.41, 14.85, 45.04], [1.42, 14.88, 41.66], [0.77, 16.17, 41.66], [0.77, 16.17, 38.39], [1.42, 14.87, 38.39], [1.47, 14.93, 35.13], [0.82, 16.23, 35.13], [0.8, 16.18, 31.84], [1.45, 14.88, 31.86], [3.55, 13.6, 48.4], [2.9, 14.9, 48.4], [2.86, 14.86, 45.04], [3.51, 13.56, 45.04], [3.52, 13.59, 41.66], [2.87, 14.89, 41.66], [2.87, 14.88, 38.39], [3.52, 13.58, 38.39], [3.57, 13.65, 35.13], [2.92, 14.94, 35.13], [2.9, 14.89, 31.85], [3.55, 13.59, 31.85], [1.57, 17.46, 48.4], [0.07, 0.75, 48.4], [0.04, 0.71, 45.04], [1.53, 17.42, 45.04], [1.54, 17.45, 41.66], [0.05, 0.74, 41.66], [0.04, 0.73, 38.39], [1.54, 17.44, 38.39], [1.59, 17.51, 35.13], [0.1, 0.8, 35.13], [0.08, 0.74, 31.84], [1.57, 17.45, 31.82], [3.67, 16.17, 48.4], [3.02, 17.47, 48.4], [2.98, 17.43, 45.04], [3.63, 16.13, 45.04], [3.64, 16.16, 41.66], [2.99, 17.46, 41.66], [2.99, 17.45, 38.39], [3.64, 16.16, 38.39], [3.69, 16.22, 35.13], [3.04, 17.51, 35.13], [3.02, 17.46, 31.83], [3.67, 16.17, 31.84], [0.85, 2.03, 48.4], [0.19, 3.32, 48.4], [0.16, 3.28, 45.04], [0.81, 1.98, 45.04], [0.82, 2.02, 41.66], [0.17, 3.31, 41.66], [0.16, 3.3, 38.39], [0.82, 2.01, 38.39], [0.87, 2.07, 35.13], [0.22, 3.37, 35.14], [0.2, 3.31, 31.86], [0.85, 2.02, 31.86], [2.95, 0.74, 48.4], [2.29, 2.04, 48.4], [2.26, 1.99, 45.04], [2.91, 0.7, 45.04], [2.92, 0.73, 41.66], [2.27, 2.03, 41.66], [2.26, 2.02, 38.39], [2.92, 0.72, 38.39], [2.97, 0.79, 35.13], [2.32, 2.08, 35.13], [2.3, 2.03, 31.86], [2.95, 0.73, 31.84], [0.97, 4.6, 48.4], [0.31, 5.9, 48.4], [0.28, 5.85, 45.04], [0.93, 4.56, 45.04], [0.94, 4.59, 41.66], [0.29, 5.88, 41.66], [0.28, 5.88, 38.39], [0.94, 4.58, 38.39], [0.99, 4.64, 35.14], [0.34, 5.94, 35.14], [0.32, 5.89, 31.85], [0.97, 4.59, 31.85], [3.07, 3.31, 48.4], [2.41, 4.61, 48.4], [2.38, 4.57, 45.04], [3.03, 3.27, 45.04], [3.04, 3.3, 41.66], [2.39, 4.6, 41.66], [2.38, 4.59, 38.39], [3.04, 3.29, 38.39], [3.09, 3.36, 35.14], [2.44, 4.65, 35.14], [2.42, 4.6, 31.86], [3.07, 3.3, 31.87], [1.09, 7.17, 48.4], [0.43, 8.47, 48.4], [0.4, 8.43, 45.04], [1.05, 7.13, 45.04], [1.06, 7.16, 41.66], [0.41, 8.46, 41.66], [0.41, 8.45, 38.39], [1.06, 7.15, 38.39], [1.11, 7.21, 35.14], [0.46, 8.51, 35.14], [0.43, 8.46, 31.87], [1.09, 7.16, 31.86], [3.19, 5.89, 48.4], [2.53, 7.18, 48.4], [2.5, 7.14, 45.04], [3.15, 5.84, 45.04], [3.16, 5.87, 41.66], [2.51, 7.17, 41.66], [2.5, 7.16, 38.39], [3.16, 5.87, 38.39], [3.21, 5.93, 35.14], [2.56, 7.22, 35.14], [2.54, 7.17, 31.86], [3.19, 5.88, 31.85], [3.31, 8.46, 48.4], [2.65, 9.75, 48.4], [2.62, 9.71, 45.04], [3.27, 8.42, 45.04], [3.28, 8.45, 41.66], [2.63, 9.74, 41.66], [2.63, 9.73, 38.39], [3.28, 8.44, 38.39], [3.33, 8.5, 35.14], [2.68, 9.8, 35.14], [2.66, 9.74, 31.86], [3.31, 8.45, 31.88]], "largest_force_eV_per_A": 0.056}, "notes_on_the_results": {"warnings": ["The comparison with measurements had no search of the whole zone, and took every spin–orbit shift from r²SCAN, so it doesn't test how the edges of GeTe are found here."]}, "run_times": ["structure search with the learned potential PET-MAD and D3 (234 atoms): 962 s on 16 vCPUs (AMD EPYC).", "r²SCAN+rVV10 potentials and edges of a bulk crystal in our DFT code, 2 runs (2 to 4 atoms): 3 to 11 s each on 16 vCPUs (AMD EPYC).", "HSE06 band edges of a bulk crystal in our DFT code, 2 runs (2 to 4 atoms): 4 to 11 s each on 16 vCPUs (AMD EPYC).", "r²SCAN+rVV10 relaxation of a slab in our DFT code, 3 runs (66 to 234 atoms): 49 to 1,132 s each on 16 vCPUs (AMD EPYC).", "r²SCAN+rVV10 single point of a slab in our DFT code, 3 runs (66 to 234 atoms): 60 to 321 s each on 16 vCPUs (AMD EPYC).", "HSE06 band edges of GeTe, at listed points and over the zone, in our DFT code (2 atoms): 11 s on 16 vCPUs (AMD EPYC).", "HSE06 band edges of GeTe over the zone, without and with spin–orbit coupling, each started from r²SCAN, in our DFT code (2 atoms): 110 s on 16 vCPUs (Intel Xeon).", "HSE06 band edges of BN, at listed points and over the zone, in our DFT code (4 atoms): 6 s on 16 vCPUs (AMD EPYC)."]}